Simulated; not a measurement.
{"subject": "Segregation of B to the Σ5 (001) twist boundary of Rh (fcc)", "series": ["Guests at the Σ5 (001) twist boundary of Rh (fcc), in which the guest changes", "B at the grain boundaries of Rh (fcc), in which the boundary changes", "B at the Σ5 (001) twist boundary of fcc metals, in which the host changes"], "method": "Plane-wave PAW r²SCAN, at a cutoff of 450 eV, with no spin–orbit coupling, zero-point energy or entropy. The periodic cell has 150 sites and one guest for every 0.72 nm² of the boundary, 8.5 Å from its images. Its size is fixed, and its second boundary, whose atoms are held, is 13.6 Å away. The learned potential PET-MAD proposed forms at the boundary from 88 starts. r²SCAN relaxed 9 of those forms, mostly the likeliest to be lowest. The perfect crystal, in a cell of 108 sites, was searched likewise. The starts had the guest both on sites and in holes, and an atom that it replaces goes to the perfect crystal. The boundary has more symmetry than the whole cell, so some of the forms that were relaxed may be near copies. Only the lowest of any that match is listed. A guest beside a vacancy wasn't tried, and a large one may lie lower there. Relaxations ran to 0.015 eV/Å, looser than the program's default, on 5 k-points with a Gaussian smearing of 0.25 eV. Each energy is a single point on 27 k-points, at a smearing of 0.15 eV, with a search for lower electronic states, extrapolated to no smearing. In those the program solves a few k-points and interpolates to the rest, which isn't its default, and the search's trials take a coarser mesh. The other cells' meshes are about as dense. The other methods are such single points on r²SCAN's lowest structures, scaled to their own volume of Rh: PBEsol (360 eV, lengths × 0.9943) and RPBE (360 eV, lengths × 1.0142). Neighbours are an element's atoms up to 1.25 times as far as its nearest. A segregation energy is a form's energy less that of the guest's lowest form in the perfect crystal, so a negative one means that the boundary binds it. Whether the guest would dissolve or precipitate isn't tested.", "known_errors": "In our tests on 14 cases in metals, twice the area moved the lowest segregation energy by 0.04 eV on average (6% of the mean size, and at most 0.20 eV), and the change in the work of separation by 0.05 eV on average (5% of the mean size, and at most 0.39 eV). Harder searches on other potentials found a form over 0.05 eV lower, in the bulk or at the boundary, in none of 40 random cases, and on the faces in 1 of 40.", "lab_check": "This sort missed its lab check, of segregation energies in metals. Differences between guests' enthalpies in one metal were off by 0.43 eV, or 139% of their measured size. The median of three of our higher-energy boundaries stood for a polycrystal. Ours is the lowest site's energy at 0 K, while a measurement is made hot, and averages over many sites.", "clean_boundary": {"method": "r²SCAN", "crystal": "fcc", "sigma": 5, "disorientation_deg": 36.87, "energy_J_m2": 1.203, "excess_volume_A": 0.25, "work_of_separation_J_m2": 4.09, "roomiest_hole_radius_A": 2.0, "roomiest_hole_radius_in_the_bulk_A": 1.9, "repeat_in_coincidence_cells": 1, "found_by": "A search of 1,241 trials on interatomic potentials, ranked by the learned PET-MAD, varied the grains' slide, the boundary's number of atoms and its repeat, at the crystal's composition. r²SCAN relaxed the lowest candidates, and this is the lowest of those that ended soundly, or the simplest that ties with it. Another form lies within 3% of its energy."}, "in_the_perfect_crystal": [{"form": "interstitial", "r²SCAN": {"nearest_site_of_the_clean_cell_A": 1.9, "guest_to_neighbours_A": {"Rh": [2.03, 2.03, 2.03, 2.03, 2.03, 2.03]}, "guest_Voronoi_volume_A3": 8.3, "largest_move_of_the_host_A": 0.13, "guest_Bader_charge_e": 0.31}}, {"form": "in place of Rh", "r²SCAN": {"site_without_the_guest": {"neighbours": "12 Rh at a mean 2.69 Å", "Voronoi_volume_A3": 13.7}, "guest_off_that_site_A": 1.31, "guest_to_neighbours_A": {"Rh": [2.03, 2.03, 2.03, 2.03, 2.49]}, "guest_Voronoi_volume_A3": 12.1, "largest_move_of_the_host_A": 0.06, "guest_Bader_charge_e": 0.33, "above_the_lowest_eV": 1.23}}], "at_the_boundary": [{"form": "interstitial, 0.4 Å from the plane", "r²SCAN": {"nearest_site_of_the_clean_cell_A": 1.97, "guest_to_neighbours_A": {"Rh": [2.07, 2.08, 2.09, 2.1, 2.16, 2.29, 2.58]}, "guest_Voronoi_volume_A3": 9.4, "largest_move_of_the_host_A": 0.14, "guest_Bader_charge_e": 0.21, "segregation_energy_eV": -0.96}}], "lowest_form": {"segregation_energy_eV": {"r²SCAN": -0.96, "PBEsol": -1.1, "RPBE": -0.84}, "agreement": "The methods agree on the sign. In r²SCAN, PBEsol and RPBE the boundary binds the guest. They span 0.26 eV, or 24% of the largest."}, "cohesion": {"method": "The cell is parted at the weakest cut that was found for the clean boundary (others may be as weak) by 13 Å of vacuum, with a dipole correction, and relaxed. The change in the work of separation is the guest's energy on the faces less that in its lowest form at the boundary (Rice and Wang's measure), so a positive one strengthens it and a negative one embrittles it. This is ideal brittle parting, with no plasticity, and it matters only as far as the guest gathers there. r²SCAN relaxed 1 of the potential's forms on the faces.", "lab_check": "This sort passed its lab check, of the sign of a guest's effect on cohesion in metals. Most of those measurements are loose, and the size of the change is unchecked.", "with_the_guest_in_its_lowest_form_on_or_just_under_either_face": {"form": "added, 0.4 Å beyond the outermost plane of a face", "r²SCAN": {"guest_to_neighbours_A": {"Rh": [2.03, 2.03, 2.03, 2.03, 2.25]}, "largest_move_of_the_host_A": 0.16, "guest_Bader_charge_e": 0.21, "change_in_work_function_eV": 0.14, "segregation_energy_eV": -1.26}, "change_in_work_of_separation_eV_per_guest": {"r²SCAN": -0.31, "PBEsol": -0.18, "RPBE": -0.17}, "at_this_coverage": {"r²SCAN": {"J_m2": -0.07, "percent_of_the_clean_work": -1.7}}, "agreement": "The methods agree on the sign. In r²SCAN, PBEsol and RPBE it lowers the work of separation of the boundary. They span 0.14 eV, or 45% of the largest."}, "with_the_guest_left_where_that_cut_finds_it": "the same form"}, "structure": {"about": "The lowest form at the boundary, relaxed in r²SCAN, in Å, from the guest outwards. The boundary is normal to z.", "cell": [[6.009, 6.009, 0.0], [-6.009, 6.009, 0.0], [-1.795, 2.99, 29.013]], "atoms": "B 0.00 0.00 0.00; Rh 0.57 -1.85 0.74; Rh -0.70 1.91 0.47; Rh 1.86 0.61 0.71; Rh -1.34 0.07 -1.63; Rh -1.93 -0.64 0.73; Rh 1.05 1.27 -1.59; Rh -0.07 0.02 2.58; Rh -0.16 -2.37 -1.58; Rh 2.29 -1.17 -1.33; Rh 0.49 -0.56 -3.42; Rh 1.14 2.41 2.58; Rh 2.36 -1.20 2.61; Rh -1.26 -2.43 2.59; Rh -2.47 1.21 2.58; Rh -2.53 2.44 -1.58; Rh -0.16 3.66 -1.56; Rh -0.74 1.86 -3.44; Rh -3.72 -1.15 -1.32; Rh 4.15 -0.64 0.74; Rh 2.92 3.02 0.77; Rh -0.68 -4.20 0.49; Rh -1.96 -1.75 -3.40; Rh 0.58 4.24 0.75; Rh -4.26 0.60 0.74; Rh -3.10 3.02 0.76; Rh 2.87 0.64 -3.39; Rh 3.48 2.42 -1.56; Rh 3.57 1.21 2.59; Rh -1.26 3.59 2.57; Rh 1.13 -3.63 2.61; Rh -3.67 -1.19 2.62; Rh -3.17 0.65 -3.42; Rh 1.67 -2.95 -3.39; Rh 1.73 0.61 4.48; Rh 0.53 -1.80 4.48; Rh -0.67 1.80 4.48; Rh 1.68 3.07 -3.39; Rh -1.86 -0.59 4.48; Rh 4.70 0.07 -1.56; Rh 1.06 -4.74 -1.55; Rh -0.73 -4.16 -3.42; Rh -1.33 0.04 -5.31; Rh 1.08 1.25 -5.30; Rh 4.07 -1.74 -3.39; Rh -0.13 -2.35 -5.30; Rh 2.28 -1.15 -5.30; Rh 4.15 -0.59 4.49; Rh 2.94 3.00 4.48; Rh 0.52 4.21 4.49; Rh -0.66 -4.20 4.50; Rh -3.07 3.00 4.48; Rh -4.27 0.60 4.50; Rh -2.54 2.46 -5.30; Rh -0.07 0.01 6.39; Rh -0.13 3.66 -5.30; Rh -5.53 -0.55 -3.38; Rh -0.07 6.02 2.57; Rh -3.74 -1.15 -5.31; Rh -2.54 -3.56 -5.30; Rh 2.33 -1.19 6.38; Rh 1.13 2.42 6.38; Rh -1.28 -2.39 6.38; Rh -2.47 1.20 6.38; Rh 4.68 0.04 -5.31; Rh 1.07 -4.76 -5.32; Rh 0.48 -0.56 -7.20; Rh 3.53 1.20 6.38; Rh 1.13 -3.59 6.38; Rh -1.28 3.61 6.38; Rh -3.68 -1.19 6.38; Rh -0.72 1.85 -7.20; Rh -1.93 -1.76 -7.20; Rh 2.89 0.65 -7.20; Rh -3.12 0.65 -7.20; Rh 1.67 -2.96 -7.20; Rh 1.67 3.05 -7.20; Rh -0.72 -4.16 -7.20; Rh 4.08 -1.77 -7.20; Rh 1.72 0.62 8.28; Rh 0.53 -1.79 8.28; Rh -0.69 1.81 8.28; Rh -1.88 -0.60 8.28; Rh -0.07 6.02 6.39; Rh -1.32 0.04 -9.10; Rh 1.08 1.23 -9.10; Rh 2.92 3.02 8.28; Rh -0.69 -4.19 8.28; Rh 0.53 4.22 8.28; Rh -3.08 3.02 8.28; Rh -4.29 0.62 8.28; Rh -0.13 -2.36 -9.10; Rh 2.29 -1.16 -9.09; Rh 0.48 -6.57 -7.20; Rh -0.12 3.65 -9.10; Rh -3.72 -1.15 -9.09; Rh -1.88 5.41 8.28; Rh -2.51 -3.57 -9.10; Rh -0.09 0.02 10.17; Rh 4.69 0.04 -9.10; Rh 1.08 -4.78 -9.10; Rh 3.50 -3.57 -9.10; Rh 2.32 -1.18 10.18; Rh 1.11 2.42 10.17; Rh -1.28 -2.39 10.17; Rh -2.49 1.21 10.17; Rh 3.52 1.21 10.17; Rh -1.28 3.62 10.18; Rh -3.69 -1.18 10.18; Rh 0.48 -0.56 -11.01; Rh -0.71 1.83 -11.01; Rh -1.91 -1.75 -11.01; Rh 2.91 0.63 -11.01; Rh -3.10 0.63 -11.01; Rh 1.69 -2.97 -10.97; Rh 1.69 3.04 -10.97; Rh -4.90 2.42 10.17; Rh -0.71 -4.18 -11.01; Rh -0.09 6.03 10.17; Rh 4.10 -1.75 -11.01; Rh 1.70 0.62 12.08; Rh 0.50 -1.77 12.08; Rh -0.69 1.81 12.09; Rh -1.88 -0.58 12.08; Rh 2.91 3.02 12.05; Rh -3.10 3.02 12.05; Rh -0.69 -4.20 12.09; Rh 0.51 4.24 12.08; Rh 0.48 -6.57 -11.01; Rh -4.31 0.62 12.08; Rh 1.12 1.25 -12.82; Rh -0.09 -2.39 -12.82; Rh 2.28 -1.19 -12.82; Rh -1.31 0.03 -13.07; Rh -0.09 3.62 -12.82; Rh -1.88 5.43 12.08; Rh -3.73 -1.19 -12.82; Rh -2.52 -3.55 -12.82; Rh 1.12 -4.76 -12.82; Rh 3.49 -3.55 -12.82; Rh 4.70 0.03 -13.07; Rh 2.33 -1.19 13.90; Rh -0.10 0.02 14.15; Rh 1.12 2.45 13.90; Rh -1.32 -2.40 13.90; Rh -2.52 1.24 13.90; Rh 3.49 1.24 13.90; Rh -1.32 3.61 13.90; Rh -3.68 -1.19 13.90; Rh -4.89 2.45 13.90; Rh -0.10 6.03 14.15"}, "run_times": ["relaxations with the learned potential PET-MAD, which propose the guest's sites, 3 runs (108 to 150 atoms): 91 to 354 s each on 16 vCPUs (AMD EPYC).", "r²SCAN relaxation, 7 runs (108 to 150 atoms): 100 to 731 s each on 8 vCPUs (AMD EPYC).", "r²SCAN single point, with a search for lower electronic states, in the DFT code, 4 runs (108 to 151 atoms): 33 to 117 s each on one H200.", "r²SCAN single point, with a search for lower electronic states, in the DFT code (109 atoms): 34 s on one H100.", "PBEsol stresses of the perfect crystal, for its lattice, in the DFT code (1 atoms): 6 s on 16 vCPUs (AMD EPYC).", "PBEsol single point, with a search for lower electronic states, in the DFT code, 2 runs (108 to 109 atoms): 144 to 432 s each on 8 vCPUs (AMD EPYC).", "RPBE stresses of the perfect crystal, for its lattice, in the DFT code (1 atoms): 5 s on 16 vCPUs (AMD EPYC).", "RPBE single point, with a search for lower electronic states, in the DFT code, 2 runs (108 to 109 atoms): 247 to 432 s each on 8 vCPUs (AMD EPYC).", "r²SCAN relaxation, 6 runs (151 atoms): 145 to 361 s each on 16 vCPUs (AMD EPYC, Intel Xeon).", "r²SCAN single point, with a search for lower electronic states, in the DFT code, 7 runs (150 to 151 atoms): 1,067 to 2,001 s each on 16 vCPUs (AMD EPYC, Intel Xeon).", "r²SCAN relaxation, 5 runs (150 to 151 atoms): 11 to 25 s each on one H200.", "PBEsol single point, with a search for lower electronic states, in the DFT code, 4 runs (150 to 151 atoms): 28 to 41 s each on one H200.", "RPBE single point, with a search for lower electronic states, in the DFT code, 4 runs (150 to 151 atoms): 27 to 40 s each on one H200."]}